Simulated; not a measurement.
{"material": "F-43m BP(110) on Pa-3 SrN₂O₆(110)", "family": "junctions of semiconductors and insulators", "design": {"substrate": "SrN2O6", "film": "BP", "fit": 1}, "method": "One abrupt interface between two stoichiometric slabs in vacuum, at 0 K, with the film strained to the substrate. Indices are on the axes of each space group's standard setting. Each crystal was relaxed beforehand in r²SCAN+rVV10 in VASP. The learned potential PET-MAD ranked its faces and endings, and with D3 chose the arrangement, and but for magnetic metals and some other magnets set the film's thinning and inner displacements and each slab's far face, which DFT holds as they are. r²SCAN+rVV10 in our DFT code (PAW, 480 eV, dipole correction) relaxed up to 6 Å on each side of the interface, and the same atoms of each slab alone, for up to three pairs of endings. The values are those of the pair with the highest work of separation less the cost of its two cuts, which is the potential's less what the bare slabs gain in DFT. Band edges are those of the unstrained bulk crystals in HSE06, plus any spin–orbit shift from r²SCAN in VASP, lined up by the atoms' potentials in each slab's middle, and followed to the interface along any field there.", "check_against_measurements": {"summary": "The valence offsets were compared with published measurements on 103 pairs, whatever face was measured, and the conduction offsets on 40, many of them derived from measured gaps. They were 0.91 and 0.93 eV off (root mean square). Half of the valence offsets were within 0.38 eV, but 19 missed by over 1 eV, and the worst by 3.9 eV. Sorted afterwards, those with a face that is said to be made neutral by a partly filled plane, or with a warning of a field, did no better than predicting no change, and those with a gap of over 6 eV were about 1.2 eV off. The work and the dipole are unchecked. About a fifth of the library was added after this comparison: most of its magnets, ordered alloys and semimetals, every crystal of over 24 atoms, and those with Pr, Nd or a noble gas.", "properties": {"valence offset": {"bar": "missed, with a mean error in a change of 0.92 eV, against a bar of 0.35 and 1.76 for predicting no change", "least_change_taken_as_resolved": "0.95 eV"}, "conduction offset": {"bar": "missed, with a mean error in a change of 0.70 eV, against a bar of 0.35 and 1.42 for predicting no change", "least_change_taken_as_resolved": "0.95 eV"}}}, "known_limit": "Our DFT code often warns that a k-mesh, which is shifted off Γ, lacks the crystal's symmetry. For 107 bulk crystals with that warning, the HSE06 gaps were within 0.1 eV of VASP's. Its effect on the slabs is untested.", "warnings": ["Only those faces of SrN₂O₆ that have small cells were tried, so it may have one of lower energy.", "Nothing tests how far the two crystals would react in time, or whether this interface could be grown. Other faces, endings or oxygen contents can give very different values."], "caution": "Some of these results are doubtful; see the notes after them.", "substrate": {"formula": "SrN2O6", "space_group": "Pa-3", "lattice_lengths_A": [7.684, 7.684, 7.684], "face": "(110)", "cells_in_the_ending": 1, "outer_planes_before_relaxing": "O₃, NO at 0.4 Å, Sr₂N₂O₂ at 1.4 Å, O₂ at 1.6 Å", "on_the_relaxed_bare_face": "each element's outermost atom lies at a depth of 0.0 Å for O, 0.5 Å for N and 1.9 Å for Sr", "hse06_gap_eV": 5.78, "r2scan_rvv10_gap_without_spin_orbit_coupling_eV": 4.31, "spin_orbit_coupling_included": true, "bare_ionisation_energy_eV": 9.14, "bare_electron_affinity_eV": 3.36}, "film": {"formula": "BP", "space_group": "F-43m", "lattice_lengths_A": [4.527, 4.527, 4.527], "face": "(110)", "cells_in_the_ending": 1, "outer_planes_before_relaxing": "BP, BP at 1.6 Å", "on_the_relaxed_bare_face": "each element's outermost atom lies at a depth of 0.0 Å for P and 0.5 Å for B", "note": "The lattice lengths are the unstrained crystal's, and the bare levels the strained film's.", "hse06_gap_eV": 1.95, "r2scan_rvv10_gap_without_spin_orbit_coupling_eV": 1.38, "spin_orbit_coupling_included": false, "bare_ionisation_energy_eV": 5.92, "bare_electron_affinity_eV": 3.97}, "fit": "6 cells of BP(110) on 1 of SrN₂O₆(110), with [1-1-1] along [001], in 83.5 Å² and 294 atoms; the film is strained by −2.0% and −2.0% in the plane and +0.8% along its normal", "values": {"valence_offset_eV": 4.23, "conduction_offset_eV": 0.4, "work_of_separation_J_per_m2": 0.68, "shortest_distance_across_A": 1.52, "interface_dipole_eV": 1.01, "alignment": "staggered (type II), with the lower conduction edge in SrN₂O₆ and the higher valence edge in BP"}, "standard_errors": {}, "definitions": {"valence_offset_eV": "The film's valence edge less the substrate's.", "conduction_offset_eV": "The film's conduction edge less the substrate's.", "work_of_separation_J_per_m2": "The energy to part the interface into two relaxed slabs, with the film still strained.", "shortest_distance_across_A": "The shortest distance between an atom of the substrate and one of the film.", "interface_dipole_eV": "How far joining raises the film's levels against the substrate's, from where a common vacuum level puts them."}, "search": ["the learned potential PET-MAD, with D3's dispersion, relaxed 32 placings, and has a work of separation of 0.73 J/m² for this one", "SrN₂O₆ ends, before relaxing and in one cell of its face, in O₃, NO at 0.4 Å, Sr₂N₂O₂ at 1.4 Å, O₂ at 1.6 Å", "BP ends, before relaxing and in one cell of its face, in BP, BP at 1.6 Å"], "other_endings": [], "bonding": "shortest distance across 1.52 Å (B–O, the film's atom first); contacts within 1.17 times their covalent radii and 0.7 Å of both atoms' shortest: B–O 2.4 per nm² at 1.52–1.54 Å, P–O 1.2 per nm² at 1.54 Å, P–Sr 2.4 per nm² at 3.21–3.27 Å", "structure": {"cell_A": [[7.684, 0.0, 0.0], [0.0, 10.867, 0.0], [0.0, 0.0, 56.0]], "symbols": "O O O O N O O Sr Sr N N O O N O O O O O O O O N O O Sr Sr N N O O N O O O O O O O O N O O Sr Sr N N O O N O O O O O O O O N O O Sr Sr N N O O N O O O O O O O O N O O Sr Sr N N O O N O O O O O O O O N O O Sr Sr N N O O N O O O O O O O O N O O Sr Sr N N O O N O O O O B P B P B P B P B P B P B P B P B P B P B P B P B P B P B P B P B P B P B P B P B P B P B P B P B P B P B P B P B P B P B P B P B P B P B P B P B P B P B P B P B P B P B P B P B P B P B P B P B P B P B P B P B P B P B P B P B P B P B P B P B P B P B P B P B P B P B P B P B P B P B P B P B P B P B P B P B P B P B P B P B P B P B P B P", "substrate_atoms": 126, "positions_from_the_learned_potential_A": [[0.9, 1.48, 6.79], [1.01, 3.65, 6.77], [5.48, 4.46, 7.65], [2.03, 6.68, 7.62], [0.66, 2.59, 7.28], [7.68, 2.62, 8.38], [3.64, 7.66, 8.69], [0.04, 5.32, 8.69], [0.0, 0.12, 8.8], [2.54, 7.09, 8.67], [5.05, 3.92, 8.67], [4.09, 3.13, 8.66], [7.23, 8.35, 8.38], [6.41, 8.26, 9.32], [5.63, 4.15, 9.79], [1.93, 6.91, 9.78], [2.09, 9.84, 9.85], [2.19, 1.14, 9.93], [6.14, 7.16, 9.84], [5.85, 9.31, 9.76], [5.92, 1.32, 10.29], [1.72, 4.02, 10.32], [2.64, 0.02, 10.27], [3.62, 10.81, 11.02], [0.17, 5.12, 11.37], [3.85, 2.79, 11.3], [3.81, 8.13, 11.29], [6.42, 1.02, 11.39], [1.19, 4.41, 11.4], [7.46, 0.32, 11.43], [4.02, 5.53, 11.63], [5.04, 5.48, 12.36], [5.9, 1.42, 12.44], [1.7, 4.07, 12.49], [1.76, 7.1, 12.72], [1.64, 9.26, 12.69], [5.48, 4.38, 12.75], [5.61, 6.54, 12.69], [5.52, 9.51, 12.98], [2.1, 1.3, 13.03], [1.2, 8.15, 13.07], [0.17, 8.1, 13.79], [3.67, 2.42, 14.04], [0.0, 0.0, 14.09], [0.0, 5.43, 14.09], [2.65, 1.69, 14.09], [5.04, 9.18, 14.09], [4.01, 8.45, 14.14], [7.52, 2.76, 14.39], [6.49, 2.72, 15.12], [5.59, 9.56, 15.16], [2.17, 1.35, 15.21], [2.1, 4.37, 15.4], [2.17, 6.55, 15.44], [6.01, 1.6, 15.46], [5.94, 3.78, 15.51], [6.01, 6.8, 15.7], [1.74, 9.45, 15.74], [2.65, 5.43, 15.78], [3.67, 5.39, 16.51], [0.17, 10.57, 16.76], [3.84, 8.15, 16.81], [3.84, 2.72, 16.81], [6.49, 6.46, 16.81], [1.2, 9.84, 16.81], [7.52, 5.73, 16.86], [4.01, 0.05, 17.11], [5.04, 0.0, 17.84], [5.94, 6.85, 17.88], [1.68, 9.5, 17.92], [1.74, 1.65, 18.11], [1.68, 3.83, 18.16], [5.52, 9.75, 18.17], [5.59, 1.07, 18.22], [5.52, 4.08, 18.41], [2.1, 6.74, 18.46], [1.2, 2.72, 18.5], [0.17, 2.67, 19.23], [3.67, 7.85, 19.48], [0.0, 5.43, 19.53], [0.0, 0.0, 19.53], [2.65, 7.12, 19.53], [5.04, 3.74, 19.53], [4.01, 3.02, 19.57], [7.52, 8.2, 19.82], [6.49, 8.15, 20.55], [5.59, 4.13, 20.59], [2.17, 6.78, 20.63], [2.2, 9.97, 20.82], [2.16, 1.25, 21.04], [6.03, 7.05, 20.92], [5.92, 9.21, 20.91], [5.97, 1.33, 21.14], [1.77, 4.04, 21.31], [2.63, 0.14, 21.36], [3.56, 0.07, 22.2], [0.22, 5.12, 22.34], [3.93, 2.79, 22.25], [3.81, 8.22, 22.16], [6.51, 1.07, 22.24], [1.23, 4.4, 22.37], [7.53, 0.35, 22.28], [4.05, 5.58, 22.59], [5.03, 5.52, 23.35], [6.03, 1.53, 23.31], [1.71, 4.01, 23.48], [1.8, 7.0, 23.86], [1.42, 9.08, 23.4], [5.47, 4.4, 23.72], [5.59, 6.57, 23.76], [5.56, 9.39, 23.77], [2.17, 0.39, 24.95], [1.2, 8.08, 24.08], [0.36, 8.12, 25.03], [4.06, 1.36, 25.34], [7.42, 10.77, 24.93], [7.67, 5.55, 24.97], [3.15, 0.64, 25.65], [4.95, 9.1, 24.85], [3.83, 8.57, 24.79], [7.48, 3.12, 25.6], [6.28, 2.99, 25.8], [5.51, 9.36, 25.93], [3.17, 10.86, 26.83], [6.6, 1.07, 26.89], [5.77, 3.7, 26.82], [1.4, 5.32, 48.74], [3.22, 5.18, 49.23], [3.81, 6.02, 47.47], [0.61, 4.2, 47.44], [1.25, 5.11, 45.81], [3.18, 5.12, 45.83], [3.81, 6.02, 44.22], [0.61, 4.22, 44.22], [1.25, 5.11, 42.6], [3.17, 5.12, 42.6], [3.81, 6.02, 40.99], [0.61, 4.22, 40.99], [1.25, 5.11, 39.38], [3.17, 5.12, 39.38], [3.81, 6.02, 37.77], [0.61, 4.22, 37.77], [1.25, 5.11, 36.15], [3.17, 5.12, 36.15], [3.81, 6.02, 34.54], [0.61, 4.22, 34.54], [1.25, 5.11, 32.93], [3.18, 5.12, 32.94], [3.81, 6.02, 31.34], [0.62, 4.21, 31.32], [1.25, 5.11, 29.71], [3.18, 5.12, 29.72], [3.96, 6.22, 28.4], [0.68, 4.32, 27.98], [1.4, 10.75, 48.74], [3.22, 10.62, 49.23], [3.81, 0.58, 47.47], [0.61, 9.64, 47.44], [1.25, 10.55, 45.81], [3.18, 10.56, 45.83], [3.81, 0.58, 44.22], [0.61, 9.65, 44.22], [1.25, 10.54, 42.6], [3.17, 10.55, 42.6], [3.81, 0.58, 40.99], [0.61, 9.65, 40.99], [1.25, 10.54, 39.38], [3.17, 10.55, 39.38], [3.81, 0.58, 37.77], [0.61, 9.65, 37.77], [1.25, 10.54, 36.15], [3.17, 10.55, 36.15], [3.81, 0.58, 34.54], [0.61, 9.65, 34.54], [1.25, 10.54, 32.92], [3.18, 10.56, 32.92], [3.81, 0.58, 31.3], [0.62, 9.66, 31.3], [1.25, 10.55, 29.65], [3.19, 10.56, 29.64], [3.84, 0.66, 28.02], [0.6, 9.63, 27.95], [6.52, 7.13, 48.74], [0.66, 6.99, 49.23], [1.25, 7.83, 47.47], [5.73, 6.01, 47.44], [6.37, 6.92, 45.81], [0.62, 6.94, 45.83], [1.25, 7.83, 44.22], [5.74, 6.03, 44.22], [6.37, 6.92, 42.6], [0.61, 6.93, 42.6], [1.25, 7.83, 40.99], [5.74, 6.03, 40.99], [6.37, 6.92, 39.38], [0.61, 6.93, 39.38], [1.25, 7.83, 37.77], [5.74, 6.03, 37.77], [6.37, 6.92, 36.15], [0.61, 6.93, 36.15], [1.25, 7.83, 34.54], [5.74, 6.03, 34.54], [6.37, 6.91, 32.94], [0.61, 6.93, 32.94], [1.24, 7.83, 31.34], [5.74, 6.02, 31.33], [6.37, 6.9, 29.72], [0.6, 6.9, 29.74], [1.38, 7.98, 28.42], [5.8, 6.12, 28.0], [6.52, 1.7, 48.74], [0.66, 1.56, 49.23], [1.25, 2.39, 47.47], [5.73, 0.58, 47.44], [6.37, 1.49, 45.81], [0.62, 1.5, 45.83], [1.25, 2.39, 44.22], [5.74, 0.59, 44.22], [6.37, 1.49, 42.6], [0.61, 1.5, 42.6], [1.25, 2.39, 40.99], [5.74, 0.59, 40.99], [6.37, 1.49, 39.38], [0.61, 1.5, 39.38], [1.25, 2.39, 37.77], [5.74, 0.59, 37.77], [6.37, 1.49, 36.15], [0.61, 1.5, 36.15], [1.25, 2.39, 34.54], [5.74, 0.59, 34.54], [6.38, 1.49, 32.93], [0.62, 1.5, 32.92], [1.26, 2.38, 31.31], [5.74, 0.6, 31.32], [6.35, 1.5, 29.7], [0.59, 1.5, 29.67], [1.4, 2.62, 28.36], [5.79, 0.55, 28.08], [3.96, 8.94, 48.74], [5.78, 8.8, 49.23], [6.37, 9.64, 47.47], [3.17, 7.82, 47.44], [3.81, 8.73, 45.81], [5.74, 8.75, 45.83], [6.37, 9.64, 44.22], [3.17, 7.84, 44.22], [3.81, 8.73, 42.6], [5.74, 8.74, 42.6], [6.37, 9.64, 40.99], [3.17, 7.84, 40.99], [3.81, 8.73, 39.38], [5.74, 8.74, 39.38], [6.37, 9.64, 37.77], [3.17, 7.84, 37.77], [3.81, 8.73, 36.15], [5.74, 8.74, 36.15], [6.37, 9.64, 34.54], [3.17, 7.84, 34.54], [3.81, 8.73, 32.93], [5.74, 8.74, 32.94], [6.37, 9.64, 31.35], [3.17, 7.84, 31.33], [3.79, 8.73, 29.69], [5.7, 8.68, 29.78], [6.5, 9.72, 28.47], [3.19, 7.87, 27.95], [3.96, 3.51, 48.74], [5.78, 3.37, 49.23], [6.37, 4.21, 47.47], [3.17, 2.39, 47.44], [3.81, 3.3, 45.81], [5.74, 3.31, 45.83], [6.37, 4.21, 44.22], [3.17, 2.4, 44.22], [3.81, 3.3, 42.6], [5.74, 3.31, 42.6], [6.37, 4.21, 40.99], [3.17, 2.4, 40.99], [3.81, 3.3, 39.38], [5.74, 3.31, 39.38], [6.37, 4.21, 37.77], [3.17, 2.4, 37.77], [3.81, 3.3, 36.15], [5.74, 3.31, 36.15], [6.37, 4.21, 34.54], [3.17, 2.4, 34.54], [3.81, 3.29, 32.93], [5.74, 3.31, 32.93], [6.38, 4.2, 31.31], [3.19, 2.41, 31.31], [3.83, 3.31, 29.7], [5.75, 3.33, 29.67], [6.43, 4.27, 28.07], [3.22, 2.5, 28.04]], "relaxed_positions_A": [[0.9, 1.48, 6.79], [1.01, 3.65, 6.77], [5.48, 4.46, 7.65], [2.03, 6.68, 7.62], [0.66, 2.59, 7.28], [7.68, 2.62, 8.38], [3.64, 7.66, 8.69], [0.04, 5.32, 8.69], [0.0, 0.12, 8.8], [2.54, 7.09, 8.67], [5.05, 3.92, 8.67], [4.09, 3.13, 8.66], [7.23, 8.35, 8.38], [6.41, 8.26, 9.32], [5.63, 4.15, 9.79], [1.93, 6.91, 9.78], [2.09, 9.84, 9.85], [2.19, 1.14, 9.93], [6.14, 7.16, 9.84], [5.85, 9.31, 9.76], [5.92, 1.32, 10.29], [1.72, 4.02, 10.32], [2.64, 0.02, 10.27], [3.62, 10.81, 11.02], [0.17, 5.12, 11.37], [3.85, 2.79, 11.3], [3.81, 8.13, 11.29], [6.42, 1.02, 11.39], [1.19, 4.41, 11.4], [7.46, 0.32, 11.43], [4.02, 5.53, 11.63], [5.04, 5.48, 12.36], [5.9, 1.42, 12.44], [1.7, 4.07, 12.49], [1.76, 7.1, 12.72], [1.64, 9.26, 12.69], [5.48, 4.38, 12.75], [5.61, 6.54, 12.69], [5.52, 9.51, 12.98], [2.1, 1.3, 13.03], [1.2, 8.15, 13.07], [0.17, 8.1, 13.79], [3.67, 2.42, 14.04], [0.0, 0.0, 14.09], [0.0, 5.43, 14.09], [2.65, 1.69, 14.09], [5.04, 9.18, 14.09], [4.01, 8.45, 14.14], [7.52, 2.76, 14.39], [6.49, 2.72, 15.12], [5.59, 9.56, 15.16], [2.17, 1.35, 15.21], [2.1, 4.37, 15.4], [2.17, 6.55, 15.44], [6.01, 1.6, 15.46], [5.94, 3.78, 15.51], [6.01, 6.8, 15.7], [1.74, 9.45, 15.74], [2.65, 5.43, 15.78], [3.67, 5.39, 16.51], [0.17, 10.57, 16.76], [3.84, 8.15, 16.81], [3.84, 2.72, 16.81], [6.49, 6.46, 16.81], [1.2, 9.84, 16.81], [7.52, 5.73, 16.86], [4.01, 0.05, 17.11], [5.04, 0.0, 17.84], [5.94, 6.85, 17.88], [1.68, 9.5, 17.92], [1.74, 1.65, 18.11], [1.68, 3.83, 18.16], [5.52, 9.75, 18.17], [5.59, 1.07, 18.22], [5.52, 4.08, 18.41], [2.1, 6.74, 18.46], [1.2, 2.72, 18.5], [0.17, 2.67, 19.23], [3.67, 7.85, 19.48], [0.0, 5.43, 19.53], [0.0, 0.0, 19.53], [2.65, 7.12, 19.53], [5.04, 3.74, 19.53], [4.01, 3.02, 19.57], [7.52, 8.2, 19.82], [6.49, 8.15, 20.55], [5.59, 4.13, 20.59], [2.16, 6.8, 20.63], [2.21, 9.97, 20.77], [2.17, 1.26, 21.0], [6.02, 7.04, 20.9], [5.93, 9.21, 20.9], [5.97, 1.33, 21.07], [1.79, 4.05, 21.27], [2.65, 0.15, 21.3], [3.59, 0.08, 22.14], [0.22, 5.13, 22.3], [3.93, 2.79, 22.33], [3.81, 8.25, 22.2], [6.55, 1.1, 22.16], [1.24, 4.41, 22.33], [7.55, 0.36, 22.2], [4.04, 5.61, 22.55], [5.04, 5.57, 23.31], [6.11, 1.61, 23.22], [1.72, 4.04, 23.44], [1.79, 7.06, 23.72], [1.5, 9.18, 23.41], [5.48, 4.46, 23.69], [5.6, 6.62, 23.68], [5.61, 9.47, 23.72], [2.15, 0.79, 24.87], [1.22, 8.14, 24.01], [0.36, 8.15, 24.93], [4.28, 0.95, 25.09], [7.45, 10.86, 24.96], [7.7, 5.56, 25.02], [3.19, 0.62, 25.51], [5.03, 9.11, 24.8], [3.89, 8.63, 24.73], [7.26, 3.16, 25.44], [6.06, 2.97, 25.7], [5.62, 9.26, 25.88], [3.07, 10.84, 26.67], [6.57, 1.05, 26.88], [5.6, 3.56, 26.78], [1.28, 5.23, 48.65], [3.11, 5.09, 49.15], [3.7, 5.92, 47.39], [0.49, 4.11, 47.36], [1.13, 5.02, 45.73], [3.06, 5.03, 45.75], [3.69, 5.92, 44.14], [0.5, 4.12, 44.14], [1.13, 5.02, 42.52], [3.06, 5.03, 42.52], [3.69, 5.92, 40.91], [0.5, 4.12, 40.91], [1.13, 5.02, 39.3], [3.06, 5.03, 39.3], [3.69, 5.92, 37.69], [0.5, 4.12, 37.68], [1.13, 5.02, 36.07], [3.06, 5.03, 36.07], [3.69, 5.92, 34.46], [0.5, 4.12, 34.46], [1.13, 5.02, 32.85], [3.05, 5.03, 32.85], [3.69, 5.94, 31.26], [0.5, 4.12, 31.23], [1.14, 5.02, 29.63], [3.06, 5.03, 29.63], [3.85, 6.14, 28.32], [0.57, 4.25, 27.89], [1.28, 10.66, 48.65], [3.11, 10.52, 49.15], [3.7, 0.49, 47.39], [0.49, 9.54, 47.36], [1.13, 10.45, 45.73], [3.06, 10.47, 45.75], [3.69, 0.49, 44.14], [0.5, 9.56, 44.14], [1.13, 10.45, 42.52], [3.06, 10.46, 42.52], [3.69, 0.49, 40.91], [0.5, 9.56, 40.91], [1.13, 10.45, 39.3], [3.06, 10.46, 39.3], [3.69, 0.49, 37.69], [0.5, 9.56, 37.68], [1.13, 10.45, 36.07], [3.06, 10.46, 36.07], [3.69, 0.49, 34.46], [0.5, 9.56, 34.46], [1.13, 10.45, 32.84], [3.06, 10.47, 32.83], [3.69, 0.5, 31.21], [0.51, 9.57, 31.21], [1.15, 10.47, 29.57], [3.09, 10.49, 29.54], [3.74, 0.59, 27.92], [0.51, 9.54, 27.85], [6.41, 7.04, 48.65], [0.55, 6.9, 49.15], [1.13, 7.74, 47.39], [5.62, 5.92, 47.36], [6.26, 6.83, 45.73], [0.5, 6.84, 45.75], [1.13, 7.74, 44.14], [5.62, 5.93, 44.14], [6.26, 6.83, 42.52], [0.5, 6.84, 42.52], [1.13, 7.74, 40.91], [5.62, 5.93, 40.91], [6.26, 6.83, 39.3], [0.5, 6.84, 39.3], [1.13, 7.74, 37.69], [5.62, 5.93, 37.68], [6.26, 6.83, 36.07], [0.5, 6.84, 36.07], [1.13, 7.74, 34.46], [5.62, 5.93, 34.46], [6.25, 6.83, 32.85], [0.49, 6.84, 32.86], [1.13, 7.75, 31.26], [5.61, 5.92, 31.24], [6.25, 6.81, 29.63], [0.48, 6.81, 29.67], [1.28, 7.9, 28.36], [5.7, 6.04, 27.87], [6.41, 1.6, 48.65], [0.55, 1.47, 49.15], [1.13, 2.3, 47.39], [5.62, 0.49, 47.36], [6.26, 1.4, 45.73], [0.5, 1.41, 45.75], [1.13, 2.3, 44.14], [5.62, 0.5, 44.14], [6.26, 1.4, 42.52], [0.5, 1.41, 42.52], [1.13, 2.3, 40.91], [5.62, 0.5, 40.91], [6.26, 1.4, 39.3], [0.5, 1.41, 39.3], [1.13, 2.3, 37.69], [5.62, 0.5, 37.68], [6.26, 1.4, 36.07], [0.5, 1.41, 36.07], [1.13, 2.3, 34.46], [5.62, 0.5, 34.46], [6.25, 1.4, 32.85], [0.5, 1.41, 32.85], [1.14, 2.3, 31.24], [5.61, 0.51, 31.25], [6.24, 1.41, 29.65], [0.48, 1.41, 29.6], [1.28, 2.54, 28.3], [5.7, 0.48, 28.02], [3.85, 8.85, 48.65], [5.67, 8.71, 49.15], [6.26, 9.55, 47.39], [3.06, 7.73, 47.36], [3.7, 8.64, 45.73], [5.63, 8.65, 45.75], [6.26, 9.55, 44.14], [3.06, 7.75, 44.14], [3.69, 8.64, 42.52], [5.62, 8.65, 42.52], [6.26, 9.55, 40.91], [3.06, 7.75, 40.91], [3.69, 8.64, 39.3], [5.62, 8.65, 39.3], [6.26, 9.55, 37.69], [3.06, 7.75, 37.68], [3.69, 8.64, 36.07], [5.62, 8.65, 36.07], [6.26, 9.55, 34.46], [3.06, 7.75, 34.46], [3.69, 8.65, 32.85], [5.62, 8.65, 32.86], [6.26, 9.56, 31.27], [3.05, 7.76, 31.23], [3.68, 8.66, 29.61], [5.59, 8.6, 29.69], [6.4, 9.65, 28.4], [3.09, 7.81, 27.84], [3.85, 3.42, 48.65], [5.67, 3.28, 49.15], [6.26, 4.11, 47.39], [3.06, 2.3, 47.36], [3.7, 3.21, 45.73], [5.63, 3.22, 45.75], [6.26, 4.11, 44.14], [3.06, 2.31, 44.14], [3.69, 3.21, 42.52], [5.62, 3.22, 42.52], [6.26, 4.11, 40.91], [3.06, 2.31, 40.91], [3.69, 3.21, 39.3], [5.62, 3.22, 39.3], [6.26, 4.11, 37.69], [3.06, 2.31, 37.68], [3.69, 3.21, 36.07], [5.62, 3.22, 36.07], [6.26, 4.11, 34.46], [3.06, 2.31, 34.46], [3.69, 3.2, 32.84], [5.62, 3.22, 32.84], [6.25, 4.11, 31.22], [3.07, 2.32, 31.21], [3.7, 3.23, 29.6], [5.63, 3.24, 29.58], [6.3, 4.17, 27.98], [3.11, 2.45, 27.86]], "largest_force_eV_per_A": 0.153}, "notes_on_the_results": {"warnings": ["The joined cell has rearranged, moving an atom of O in SrN₂O₆ by 1.8 Å, and another search could end elsewhere.", "The crystals have begun to react or mix, and the values include that. These atoms have lost at least half of their shortest bonds to their own crystal, and are bonded to the other: 1 O of SrN₂O₆ (from N to P)."]}, "run_times": ["structure search with the learned potential PET-MAD and D3 (294 atoms): 1,119 s on 16 vCPUs (Intel Xeon).", "r²SCAN+rVV10 potentials and edges of a bulk crystal in our DFT code, 2 runs (2 to 36 atoms): 6 s each on 16 vCPUs (AMD EPYC, Intel Xeon).", "HSE06 band edges of a bulk crystal in our DFT code (36 atoms): 16 s on 60 vCPUs (AMD EPYC).", "HSE06 band edges of a bulk crystal in our DFT code (2 atoms): 7 s on 16 vCPUs (Intel Xeon).", "r²SCAN+rVV10 relaxation of a slab in our DFT code, 3 runs (126 to 294 atoms): 164 to 2,673 s each on 16 vCPUs (AMD EPYC, Intel Xeon).", "r²SCAN+rVV10 single point of a slab in our DFT code, 3 runs (126 to 294 atoms): 70 to 894 s each on 16 vCPUs (AMD EPYC, Intel Xeon)."]}